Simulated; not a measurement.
{"series": "Paramagnetic pairs with an interstitial C in diamond, at the charge -1", "what_changes": "its partner (a small v is a vacancy)", "about": "These values are gathered from the members' own records, and the series may have further members that aren't given here. A pair of members is compared in the methods that have both. The methods disagree on it if two put it in opposite orders, each by more than any stated margin, and it's otherwise too close to tell if one is within that margin. Signs are counted likewise. A percentage is null where the mean size is within the margin. Agreement between methods doesn't show that they're right.", "quantities": [{"quantity": "the principal hyperfine coupling of ¹³C, for the shell and along the axis where it's largest in HSE06, in MHz", "methods_and_checks": ["These are calculated by DFT in VASP, in HSE06, a dielectric-dependent PBE0, r²SCAN and PBEsol, all at HSE06's static structure, with no spin–orbit coupling. Even in the hybrids, a small isotropic part can be off by tens of per cent or more for that reason, as each record's tests on radicals show. Each cell has one k-point. For the same spin density a coupling goes as 1/S. Against measured couplings, HSE06's median error in size was 7% for nuclei other than transition-metal guests' own, which passed our check, and 39% for those, which missed it: d³ and d⁵ ions were too small, and the d⁷ and d⁸ ions of Co, Ni and Cu too large."], "members": [{"member": "Be_C, S = 1/2", "HSE06": 290.0, "DD-PBE0": 274.0, "r²SCAN": 338.0, "PBEsol": 224.0}, {"member": "C_i, S = 1/2", "HSE06": 321.0, "DD-PBE0": 303.0, "r²SCAN": 318.0, "PBEsol": 246.0}, {"member": "Ge_C, S = 1/2", "HSE06": 236.0, "DD-PBE0": 226.0, "r²SCAN": 289.0, "PBEsol": 192.0}, {"member": "Mg_C, S = 1/2", "HSE06": 246.0, "DD-PBE0": 236.0, "r²SCAN": 300.0, "PBEsol": 198.0}], "agreement": {"margin": 1.0, "all methods": {"on_each_member's_sign": {"agree": 4, "disagree": 0}, "on_each_pair's_order": {"agree": 5, "disagree": 1}}, "DD-PBE0 against HSE06": {"on_each_member's_sign": {"agree": 4, "disagree": 0}, "on_each_pair's_order": {"agree": 6, "disagree": 0}, "mean_difference": -13.5, "mean_absolute_difference_as_percent_of_the_mean_size": 4.9, "mean_absolute_difference_in_changes_between_members_as_percent_of_their_mean_size": 10.0}, "r²SCAN against HSE06": {"on_each_member's_sign": {"agree": 4, "disagree": 0}, "on_each_pair's_order": {"agree": 5, "disagree": 1}, "mean_difference": 38.0, "mean_absolute_difference_as_percent_of_the_mean_size": 14.5, "mean_absolute_difference_in_changes_between_members_as_percent_of_their_mean_size": 58.9}, "PBEsol against HSE06": {"on_each_member's_sign": {"agree": 4, "disagree": 0}, "on_each_pair's_order": {"agree": 6, "disagree": 0}, "mean_difference": -58.2, "mean_absolute_difference_as_percent_of_the_mean_size": 21.3, "mean_absolute_difference_in_changes_between_members_as_percent_of_their_mean_size": 37.1}}}]}